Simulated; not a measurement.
{"formula": "Bi5Sb3", "space_group": "Cm", "property": "Bader charges", "method": {"name": "r²SCAN+rVV10, with Bader's analysis of the density", "program": "our DFT code", "known_error": "In our tests on over 100 crystals, our DFT code's and VASP's mean charges of an element differed by 0.01 e in the median, and by about 0.3 e at most, in perchlorates, where our DFT code's match a calculation with all the electrons."}, "notes": ["Sites are numbered by element in the order of the structure's list, and are given only where an element's atoms differ by 0.05 e or more.", "A Bader charge is not an oxidation state: in a salt it's usually smaller, and in an alloy it also counts how the atoms share the space.", "Our own script averages the atoms' charges, and gives any maximum of the density on a bond between two like atoms of a non-metal or metalloid to those atoms.", "Electrons between the atoms, as in an electride, count as an atom's unless the density has a maximum there.", "The values leave out spin–orbit coupling."], "caution": "The crystal's structure or ground state is in some doubt; see the notes after the results.", "values": {"mean_charges_e": {"Bi": 0.14, "Sb": -0.23}, "charges_of_unlike_sites_e": {"Bi1": 0.2, "Bi2": -0.05, "Bi3": 0.21, "Bi4": 0.17}, "mean_basin_volumes_Å3": {"Bi": 33.4, "Sb": 34.7}}, "structure": {"cell": {"a": 9.416, "b": 8.91, "c": 7.711, "beta": 123.11}, "sites": [["Bi", "2a", 0, 0, 0], ["Bi", "2a", 0.2055, 0, 0.4756], ["Bi", "2a", 0.5049, 0, 0.0134], ["Bi", "4b", 0.0025, 0.2528, 0.5104], ["Sb", "2a", 0.7014, 0, 0.4772], ["Sb", "4b", 0.2001, 0.2506, 0.9743]], "relaxed_in": "r²SCAN+rVV10", "starting_structure": "a guess, made by putting other elements into another crystal's structure, and relaxing or resizing it with learned potentials"}, "ground_state": {"method": "r²SCAN+rVV10", "program": "our DFT code", "energy_above_hull_meV_per_atom": 7, "magnetic_order": "none"}, "notes_on_the_results": {"notes": ["The remaining notes are on the crystal's structure and ground state.", "The ground state's bands, in r²SCAN+rVV10, touch or overlap only slightly, and that functional can close a real gap."]}, "run_times": {"this_property": ["Our DFT code, r²SCAN+rVV10 single point with Bader charges (8 atoms, 360 k-points): 23 s on 16 vCPUs (AMD EPYC)."]}}